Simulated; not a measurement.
{"formula": "Y2Pd6Sb3", "space_group": "P-62m", "property": "orbital make-up of the electronic states", "method": {"name": "r²SCAN, with Löwdin's projections of the states", "program": "our DFT code", "known_error": "In our tests on 61 crystals, our DFT code and VASP agreed within 0.05 eV on a centre and 1 point on a share nine times in ten, but another choice of orbitals often changes a share by 10 to 60% of itself, and typically moves a centre by 0.1 eV, or by 0.3 for an early metal's d and 0.7 for a metal's p."}, "notes": ["Our DFT code projects the states on free atoms' orbitals, made orthogonal by Löwdin's method, and our own script averages over energy, so counts and shares are approximate.", "A shell's centre is the mean energy of the middle 80% of its filled states, over all its element's atoms, and its marks are the means around their 10% and 90% points. Its count includes its share of the bonds, so a formally empty shell has one too.", "Energies are from the Fermi level, and states are counted down to −12 eV, or −17 for Y 4d, Sb 5s and Sb 5p. A shell may have gaps between its marks, so its centre is a mean and needn't be a level. Weight in a distant band can pull a mark far out, and the centre too.", "Densities of states are of both spins, and are converged to about 5%, except beside narrow peaks and in dips. Those at the Fermi level are averaged over about 0.1 eV, so beside a steep edge they take in its tail.", "The rest of the states lies in shells that aren't named, such as most elements' outer s, or in no orbital, as between the atoms. Most metals' empty p shells aren't projected on, so their neighbours' counts and shares take in part of that weight.", "The d shell of Y is wide enough to take in part of the neighbours' states, so its weight in the filled states and at the Fermi level can be too high.", "These states are calculated without spin–orbit coupling, which would split Sb 5p."], "structure": {"cell": {"a": 7.664, "c": 4.448}, "sites": [["Y", "2c", "1/3", "2/3", 0], ["Pd", "3f", 0.206, 0, 0], ["Pd", "3g", 0.7108, 0, 0.5], ["Sb", "3g", 0.3785, 0, 0.5]], "relaxed_in": "r²SCAN", "starting_structure": "a guess, made by putting other elements into a known structure and scaling its cell"}, "values": {"filled_shells": {"Y 4d": {"electrons_per_atom": 2.0, "centre_eV": -2.72, "lower_mark_eV": null, "upper_mark_eV": -0.4}, "Pd 4d": {"electrons_per_atom": 9.4, "centre_eV": -3.22, "lower_mark_eV": -5.0, "upper_mark_eV": -1.6}, "Sb 5s": {"electrons_per_atom": 1.5, "centre_eV": -10.61, "lower_mark_eV": -11.3, "upper_mark_eV": -5.5}, "Sb 5p": {"electrons_per_atom": 3.5, "centre_eV": -4.09, "lower_mark_eV": -5.8, "upper_mark_eV": -0.9}}, "states_at_the_fermi_level_per_eV_per_atom": 0.41, "mean_states_per_eV_per_atom_in_ranges_from_the_fermi_level": {"−1.5 to 0 eV": 0.53, "−0.3 to 0 eV": 0.35, "0 to 0.3 eV": 0.44, "0 to 1.5 eV": 0.49}, "shares_at_the_fermi_level_percent": {"Pd 4d": 34, "Y 4d": 27, "Sb 5p": 20, "Sb 5s": 2, "the rest": 17}, "states_at_the_fermi_level_per_eV_per_atom_of_its_element": {"Y 4d": 0.61, "Pd 4d": 0.25, "Sb 5s": 0.029, "Sb 5p": 0.29}}, "ground_state": {"method": "r²SCAN", "program": "our DFT code", "energy_above_hull_meV_per_atom": 148, "magnetic_order": "none"}, "notes_on_the_results": {"notes": ["Part of Y 4d lies far down, among the s bands, which pull its lower mark down to −7.5 eV, so that isn't given as a value.", "Within 1.5 eV of the Fermi level the density of states, per eV and atom and averaged over about 0.1 eV, is highest (0.90) at the lower end of that range. Within 1.5 eV of the Fermi level it is lowest (0.28) at the upper end of that range."]}, "run_times": {"this_property": ["Our DFT code, r²SCAN single point with density of states (11 atoms, 288 k-points, 1,500-point k-mesh for the density of states): 36 s on 16 vCPUs (AMD EPYC)."]}}